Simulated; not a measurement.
{"title": "He dissolved in CoSi₂, between its sites and at its vacancies", "series": ["He in silicides, at vacancies", "He in silicides, between the sites", "Light impurities in CoSi₂, at Co vacancies", "Light impurities in CoSi₂, at Si vacancies", "Light impurities in CoSi₂, between the sites"], "method": "Plane-wave PAW DFT in VASP 6.6.1, in a neutral periodic cell of the ideal crystal, of fixed size, with no spin–orbit coupling. The supercells have no spin, though PBEsol tested the guest's main structures for a moment. The learned potentials PET-MAD-S 1.6 and PET-OMAD-S 1.0 proposed structures and shaped the optimiser's steps, and give none of the values. r²SCAN relaxed them with quicker settings: a coarse 2×2×2 k-mesh, a smearing of 0.2 eV, a cutoff of 400 eV, and softer PAW datasets, some with fewer semicore shells. Those also gave the guest's force constants, by central differences with the host held still. Its final energies are single points at 500 eV, with the recommended or harder datasets, on a 4×4×4 mesh in the coarse mesh's density (Harris's energy), extrapolated from a smearing of 0.1 eV to none. For those each structure was given any symmetry that it had within 0.1 Å, and stretched to those datasets' lattice, which was relaxed at 800 eV. r²SCAN+rVV10, PBEsol and RPBE gave single points at those structures on the coarse mesh, stretched to each one's own lattice (for r²SCAN+rVV10 only to first order, by the pressure), and take r²SCAN's correction for the mesh and its force constants. Each relaxed its own gases and elements.", "search": "Each potential relaxed the guest from starts all over the crystal and within 2.8 Å of each vacancy, and shook the lowest forms. Forms with a neighbour of another element in the vacancy, and the guest at that neighbour's site, were also sought. r²SCAN screened the unlike low ones by single points, and relaxed the likeliest. A lower form can be missed, and the guest meets no other defect or guest. Twenty random cases were searched again, harder and from another seed but with the same potentials. They gave no lower interstitial, and one trap that was 0.04 eV lower. ", "definitions": "A solution energy is that of putting one guest atom in the crystal, in the lowest form found, and is positive where that costs energy. It's static unless it has the zero-point energies, of the guest and the gas alone. At a vacancy the guest may take the empty site or lie beside it, and the removed atom joins its own pure element (hexagonal close-packed Co; diamond-cubic Si), so those energies are lower in a crystal that is poor in that element, and the sites are not for one equilibrium. A binding energy is that gained when an interstitial guest meets a vacancy that is already there. A solubility is the guests per host atom in equilibrium with 1 bar of each named gas, for an ideal gas and guests that don't meet. Above about −2 it only says how far the guest's activity must fall for the solution to be dilute, and any compound that the guest forms with the host would cap it. Values at a temperature count the guest's own harmonic vibrations and its equivalent places, but not the host's vibrations, expansion, melting or changes of phase, which can be worth a decade or two. A relaxation volume is the defect's swelling of the crystal at a fixed shape: the rise in the cell's pressure times its volume, over the bulk modulus for an even scaling of the perfect crystal. A free crystal's can differ much where the crystal is anisotropic or its atoms shift under pressure, and a small one even in sign. The strain energy is roughly what the even swelling would release, and hasn't been taken off.", "known_errors": "We found no sound measurement for this sort of guest and host, so these values are unchecked. In tests, a still finer mesh moved solution and binding energies by up to 0.07 eV (6%) in eight cases, harder datasets at 600 eV by up to 0.04 eV (1%) in six, and a self-consistent density moved five solution energies by up to 0.03 eV (1%). Seventeen metals' vacancies were within 3% of a second program's. The fine mesh's own correction can be 0.6 eV (20 to 60%), so the other methods, which borrow it, aren't wholly independent. The cell's size wasn't tested. Relaxation volumes come from the coarse mesh, and were up to 12% off for five interstitials, and probably about 20% for copper's vacancy, though one doubtful test gave 50%.", "host": {"name": "CoSi₂", "structure": "fluorite", "space_group": "Fm-3m (225)", "r²SCAN lattice constants, Å": [5.314, 5.314, 5.314], "r²SCAN bulk modulus, under a uniform stretch with no relaxation, GPa": 198, "supercell": "192 sites, about 15 Å or more from their images", "formation energy, eV per atom": {"r²SCAN": -0.42, "r²SCAN+rVV10": -0.43, "PBEsol": -0.58, "RPBE": -0.42}, "r²SCAN mean Bader charges, e": {"Co": -1.23, "Si": 0.62}}, "forms": {"as an interstitial": {"solution energy, eV": {"from He gas": {"static": {"r²SCAN": 2.05, "r²SCAN+rVV10": 2.01, "PBEsol": 1.79, "RPBE": 2.07}, "with zero-point energies": {"r²SCAN": 2.18, "r²SCAN+rVV10": 2.14, "PBEsol": 1.92, "RPBE": 2.2}}}, "agreement": "r²SCAN, r²SCAN+rVV10, PBEsol and RPBE put the static solution energy from He gas from 1.79 to 2.07 eV, a spread of 14% of r²SCAN's value.", "log₁₀ of the solubility in this form": {"under He": {"100 °C": {"r²SCAN": -35.6, "r²SCAN+rVV10": -35.0, "PBEsol": -32.1, "RPBE": -35.9}, "400 °C": {"r²SCAN": -22.9, "r²SCAN+rVV10": -22.6, "PBEsol": -20.9, "RPBE": -23.0}, "800 °C": {"r²SCAN": -17.0, "r²SCAN+rVV10": -16.8, "PBEsol": -15.8, "RPBE": -17.1}}}, "r²SCAN's lowest form": {"form": "The guest lies 2.3 Å from the nearest site, which is one of Si.", "guest's nearest atoms' distances, Å": {"Si": [2.34, 2.34, 2.34, 2.34, 2.34, 2.34, 2.34, 2.34], "Co": [2.67, 2.67, 2.67, 2.67, 2.67, 2.67]}, "guest's Bader charge, e": -0.12, "guest's Bader volume, Å³": 4.0, "quanta of the guest's vibrations, meV": [87, 87, 87], "relaxation volume, Å³": 3.8, "strain energy of the fixed cell, eV": 0.0, "atoms around the guest (x y z from it, Å)": "Si -1.35 -1.35 -1.35; Si -1.35 1.35 1.35; Si 1.35 -1.35 1.35; Si 1.35 1.35 1.35; Si 1.35 -1.35 -1.35; Si -1.35 1.35 -1.35; Si 1.35 1.35 -1.35; Si -1.35 -1.35 1.35; Co -2.67 0.00 0.00; Co 0.00 -2.67 0.00; Co 0.00 0.00 2.67; Co 0.00 0.00 -2.67; Co 0.00 2.67 0.00; Co 2.67 0.00 0.00"}}, "at the Co vacancy": {"lone vacancy's formation energy, eV": {"r²SCAN": 2.1, "r²SCAN+rVV10": 2.1, "PBEsol": 2.3, "RPBE": 2.07}, "solution energy, with the making of the vacancy, eV": {"from He gas": {"static": {"r²SCAN": 4.18, "r²SCAN+rVV10": 4.15, "PBEsol": 4.14, "RPBE": 4.19}, "with zero-point energies": {"r²SCAN": 4.31, "r²SCAN+rVV10": 4.28, "PBEsol": 4.27, "RPBE": 4.32}}}, "binding energy, eV": {"static": {"r²SCAN": -0.03, "r²SCAN+rVV10": -0.04, "PBEsol": -0.06, "RPBE": -0.05}, "with zero-point energies": {"r²SCAN": -0.03, "r²SCAN+rVV10": -0.04, "PBEsol": -0.06, "RPBE": -0.05}}, "agreement": "r²SCAN, r²SCAN+rVV10, PBEsol and RPBE put the static binding energy from -0.06 to -0.03 eV.", "note": "The guest is hardly bound, or repelled, at the places tried near that vacancy, and one further off may bind it more.", "in r²SCAN": {"form": "The guest lies 2.29 Å from the nearest site, which is one of Si. Site with no atom of its own within 0.7 Å: Co (2.6 Å from the guest).", "guest's nearest atoms' distances, Å": {"Si": [2.35, 2.35, 2.35, 2.35, 2.36, 2.36, 2.36, 2.36], "Co": [2.64, 2.64, 2.64, 2.64, 2.67]}, "guest's Bader charge, e": -0.12, "guest's Bader volume, Å³": 4.1, "quanta of the guest's vibrations, meV": [80, 90, 90], "relaxation volume, Å³": 0.7, "strain energy of the fixed cell, eV": 0.0, "atoms around the guest (x y z from it, Å)": "Si 1.37 -1.37 1.33; Si -1.37 1.37 1.33; Si 1.37 1.37 1.33; Si -1.37 -1.37 1.33; Si -1.36 -1.36 -1.38; Si -1.36 1.36 -1.38; Si 1.36 -1.36 -1.38; Si 1.36 1.36 -1.38; Co 0.00 -2.64 0.02; Co -2.64 0.00 0.02; Co 2.64 0.00 0.02; Co 0.00 2.64 0.02; Co 0.00 0.00 -2.67"}}, "at the Si vacancy": {"lone vacancy's formation energy, eV": {"r²SCAN": 2.34, "r²SCAN+rVV10": 2.45, "PBEsol": 2.59, "RPBE": 2.0}, "solution energy, with the making of the vacancy, eV": {"from He gas": {"static": {"r²SCAN": 4.38, "r²SCAN+rVV10": 4.45, "PBEsol": 4.4, "RPBE": 4.05}, "with zero-point energies": {"r²SCAN": 4.5, "r²SCAN+rVV10": 4.57, "PBEsol": 4.53, "RPBE": 4.18}}}, "binding energy, eV": {"static": {"r²SCAN": 0.01, "r²SCAN+rVV10": 0.0, "PBEsol": -0.02, "RPBE": 0.02}, "with zero-point energies": {"r²SCAN": 0.02, "r²SCAN+rVV10": 0.01, "PBEsol": -0.02, "RPBE": 0.03}}, "agreement": "r²SCAN, r²SCAN+rVV10, PBEsol and RPBE put the static binding energy from -0.02 to 0.02 eV, and differ on its sign.", "note": "The guest is hardly bound, or repelled, at the places tried near that vacancy, and one further off may bind it more.", "in r²SCAN": {"form": "The guest lies 2.22 Å from the nearest site, which is one of Si. Site with no atom of its own within 0.7 Å: Si (2.2 Å from the guest).", "guest's nearest atoms' distances, Å": {"Si": [2.35, 2.35, 2.35, 2.36, 2.36, 2.36, 2.4], "Co": [2.57, 2.57, 2.57, 2.72, 2.72, 2.72]}, "guest's Bader charge, e": -0.12, "guest's Bader volume, Å³": 4.3, "quanta of the guest's vibrations, meV": [70, 87, 87], "relaxation volume, Å³": -0.6, "strain energy of the fixed cell, eV": 0.0, "atoms around the guest (x y z from it, Å)": "Si -1.30 1.39 1.39; Si 1.39 -1.30 1.39; Si 1.39 1.39 -1.30; Si 1.45 -1.32 -1.32; Si -1.32 1.45 -1.32; Si -1.32 -1.32 1.45; Si 1.39 1.39 1.39; Co -2.57 -0.01 -0.01; Co -0.01 -2.57 -0.01; Co -0.01 -0.01 -2.57; Co 0.05 0.05 2.72; Co 0.05 2.72 0.05; Co 2.72 0.05 0.05"}}}, "run_times": ["a perfect crystal, relaxed in r²SCAN in VASP, 4 runs (2 to 3 atoms): 62 to 189 s each on 32 vCPUs (AMD EPYC, Intel Xeon).", "a perfect crystal, relaxed in PBEsol in VASP, 3 runs (2 to 3 atoms): 34 to 140 s each on 32 vCPUs (AMD EPYC).", "a perfect crystal, relaxed in RPBE in VASP, 3 runs (2 to 3 atoms): 33 to 172 s each on 32 vCPUs (AMD EPYC, Intel Xeon).", "a perfect crystal, relaxed in r²SCAN+rVV10 in VASP, 3 runs (2 to 3 atoms): 77 to 237 s each on 32 vCPUs (AMD EPYC, Intel Xeon).", "a reference gas, relaxed in r²SCAN in VASP, with its vibrations (1 atoms): 48 s on 16 vCPUs (AMD EPYC).", "a reference gas, relaxed in PBEsol in VASP, with its vibrations (1 atoms): 33 s on 16 vCPUs (AMD EPYC).", "a reference gas, relaxed in RPBE in VASP, with its vibrations (1 atoms): 43 s on 16 vCPUs (AMD EPYC).", "a reference gas, relaxed in r²SCAN+rVV10 in VASP, with its vibrations (1 atoms): 65 s on 16 vCPUs (AMD EPYC).", "single points in r²SCAN and r²SCAN+rVV10 in VASP, with Bader charges by critic2, and r²SCAN's levels on the fine mesh, 7 runs (191 to 193 atoms): 5,334 to 20,289 s each on 32 vCPUs (AMD EPYC, Intel Xeon).", "a PBEsol single point in VASP, on the coarse mesh, 7 runs (191 to 193 atoms): 1,599 to 3,144 s each on 16 vCPUs (AMD EPYC).", "a RPBE single point in VASP, on the coarse mesh, 7 runs (191 to 193 atoms): 1,612 to 3,711 s each on 16 vCPUs (AMD EPYC, Intel Xeon).", "a search with a learned potential, with no result as it ran out of memory, 5 runs: 59 to 129 s each on 8 vCPUs (AMD EPYC).", "a search for forms and paths with the learned potential PET-MAD-S 1.6, which only proposes structures (193 atoms): 2,017 s on 32 vCPUs (Intel Xeon).", "a search for forms and paths with the learned potential PET-OMAD-S 1.0, which only proposes structures (193 atoms): 1,959 s on 8 vCPUs (AMD EPYC).", "the choice of the next runs, with any further paths from the learned potential PET-MAD-S 1.6, 7 runs: 3 to 6 s each on 4 vCPUs (AMD EPYC, Intel Xeon).", "a r²SCAN single point in VASP, to screen a proposed structure, 31 runs (191 to 193 atoms): 1,715 to 10,112 s each on 16 vCPUs (AMD EPYC, Intel Xeon).", "a r²SCAN relaxation in VASP, with the guest's force constants, 3 runs (192 to 193 atoms): 5,142 to 7,319 s each on 32 vCPUs (AMD EPYC, Intel Xeon).", "a r²SCAN search for a saddle in VASP, with the guest's force constants and a descent to its ends (193 atoms): 27,027 s on 32 vCPUs (AMD EPYC).", "PBEsol single points in VASP, with and without spin, 4 runs (192 to 193 atoms): 5,152 to 8,367 s each on 16 vCPUs (AMD EPYC, Intel Xeon).", "a single point in VASP, with no result as it stopped with an error: 32,591 s on 32 vCPUs (AMD EPYC).", "a search with a learned potential, with no result as it ran out of memory, 2 runs: 82 to 89 s each on 4 vCPUs (AMD EPYC).", "a search for single sites' forms with the learned potential PET-MAD-S 1.6, which only proposes structures, 2 runs (191 atoms): 384 to 643 s each on 16 vCPUs (Intel Xeon).", "a search for single sites' forms with the learned potential PET-OMat-S 1.0, which only proposes structures, 2 runs (191 atoms): 267 to 574 s each on 4 vCPUs (AMD EPYC).", "a r²SCAN relaxation in VASP, 2 runs (191 atoms): 3,401 to 6,177 s each on 32 vCPUs (AMD EPYC).", "a search for the guest's forms at a vacancy with the learned potential PET-MAD-S 1.6, which only proposes structures, 4 runs (192 atoms): 249 to 478 s each on 32 vCPUs (AMD EPYC, Intel Xeon).", "a search for the guest's forms at a vacancy with the learned potential PET-OMAD-S 1.0, which only proposes structures, 2 runs (192 atoms): 296 to 353 s each on 8 vCPUs (AMD EPYC)."]}